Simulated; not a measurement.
{"property": "segregation of a dopant, solute or vacancy to a planar fault", "host": "GaSb", "host_structure": "zinc-blende", "fault": "intrinsic stacking fault on (1 1 1)", "guest": "Be on a site of Ga, at a charge of −1", "series": ["Guests on sites of Ga at the intrinsic stacking fault on (1 1 1) in zinc-blende GaSb"], "definition": "A segregation energy is that of the cell with the guest at a site, less that with it at the reference, 13.7 Å from the fault's middle. A negative one means that the fault binds the guest. The cell has a uniform background of opposite charge, and no free carriers. The record is for this charge alone, which needn't be the stable one. The fault is polar: in r²SCAN an electron's potential energy steps by −0.018 eV across it, as the height rises towards the cation face. So a negative guest lies 0.018 eV higher anywhere below the fault, until free carriers screen the step. Its energies are shifted to count from the crystal on the other side, with the repeated cell's own field taken out. Every method takes r²SCAN's step, so they agree more than they otherwise would.", "method": "r²SCAN, with plane waves and PAW, in a fixed periodic cell of 192 sites, in which the faults lie 28 Å apart and the guest 15.0 Å from its images. The learned potential PET-MAD, which knows no charge, relaxed 20 starts, with the guest or its neighbours pushed off each site. r²SCAN relaxed every atom, from each ideal site, shaken and without symmetry. The plane waves faded out smoothly about a cutoff of 360 eV, with Gaussian smearing of 0.01 eV, and energies are taken to zero width. The k-mesh was 2×2×1, shifted off Γ. The DFT code's search for lower electronic states ran on each final structure, and included magnetic ones. HSE06 and PBEsol repeated the main sites as single points on r²SCAN's structures, at 300 and 300 eV. The structures were scaled by 0.997 for PBEsol, which brings the pure host to that functional's own volume. There is no spin–orbit coupling, and no vibration or temperature. Neighbours are listed out to 3.24 Å, or to 1.22 times the nearest one's distance if that is more.", "known_errors": "No segregation energy has been checked against a measurement. Wider or longer cells moved ten guests' energies by 0.003 eV (3%) on average, and at most by 0.019. A search with about three times the starts, and harder shakes, changed one of 32 cases drawn at random by over 0.01 eV: an interstitial H, by 0.08. None of those guests had a lone pair.", "segregation_energy_on_the_site_nearest_the_fault's_middle_eV": {"r2SCAN": 0.051, "HSE06": 0.046, "PBEsol": 0.047}, "agreement": "The methods agree on the sign. They span 0.005, or 10% of their mean size.", "lowest_site_near_the_fault": {"height_ang": 4.0, "segregation_energy_eV": {"r2SCAN": 0.016, "HSE06": 0.014, "PBEsol": 0.013}}, "sites": [{"height_ang": 0.45, "segregation_energy_eV": {"r2SCAN": 0.051, "HSE06": 0.046, "PBEsol": 0.047}, "r2SCAN": {"without_the_guest": {"stacking": "hexagonal", "neighbours_ang": "3 Sb at 2.658, 1 Sb at 2.669", "bader_charge_e": 0.38}, "neighbours_ang": "3 Sb at 2.485, 1 Sb at 2.505", "move_off_the_site_ang": 0.01, "bader_charge_e": 1.47, "gap_on_a_mesh_that_misses_the_band_edges_eV": 0.98}}, {"height_ang": -3.12, "segregation_energy_eV": {"r2SCAN": 0.045, "HSE06": 0.043, "PBEsol": 0.046}, "r2SCAN": {"without_the_guest": {"stacking": "hexagonal", "neighbours_ang": "3 Sb at 2.656, 1 Sb at 2.670", "bader_charge_e": 0.38}, "neighbours_ang": "3 Sb at 2.484, 1 Sb at 2.507", "move_off_the_site_ang": 0.0, "bader_charge_e": 1.47, "gap_on_a_mesh_that_misses_the_band_edges_eV": 0.99}}, {"height_ang": 4.0, "segregation_energy_eV": {"r2SCAN": 0.016, "HSE06": 0.014, "PBEsol": 0.013}, "r2SCAN": {"without_the_guest": {"stacking": "cubic", "neighbours_ang": "4 Sb at 2.656", "bader_charge_e": 0.38}, "neighbours_ang": "2 Sb at 2.482, 2 Sb at 2.485", "move_off_the_site_ang": 0.01, "bader_charge_e": 1.47, "gap_on_a_mesh_that_misses_the_band_edges_eV": 1.0}}, {"height_ang": 11.08, "segregation_energy_eV": {"r2SCAN": 0.0}, "r2SCAN": {"without_the_guest": {"stacking": "cubic", "neighbours_ang": "4 Sb at 2.655", "bader_charge_e": 0.38}, "neighbours_ang": "4 Sb at 2.483", "move_off_the_site_ang": 0.01, "bader_charge_e": 1.47, "gap_on_a_mesh_that_misses_the_band_edges_eV": 1.07}}, {"height_ang": -13.74, "role": "the reference", "stands_at_eV": 0.018, "r2SCAN": {"without_the_guest": {"stacking": "cubic", "neighbours_ang": "4 Sb at 2.655", "bader_charge_e": 0.38}, "neighbours_ang": "4 Sb at 2.483", "move_off_the_site_ang": 0.0, "bader_charge_e": 1.47, "gap_on_a_mesh_that_misses_the_band_edges_eV": 1.08}}], "clean_fault_r2SCAN": {"energy_mJ_per_m2": 48.8, "expansion_along_the_normal_ang": 0.031, "volume_for_each_site_ang3": 28.86}, "perfect_crystal_r2SCAN": {"space_group": "F-43m (216)", "unstrained_cell_to_which_the_indices_refer": {"a_ang": 6.132, "b_ang": 6.132, "c_ang": 6.132, "alpha": 90.0, "beta": 90.0, "gamma": 90.0}, "bulk_modulus_at_fixed_shape_and_sites_GPa": 54, "unstrained_gap_eV": 0.42}, "structures_r2SCAN": {"about": "The atoms are those nearest the guest, in Å from it, with z along the fault's normal.", "cell_ang": [[13.009, -7.511, 0.0], [0.0, 15.021, 0.0], [0.0, 0.0, 28.356]], "at_a_height_of_0.45_ang": ["Be 0.000 0.000 0.000", "Sb -2.027 -1.170 -0.832", "Sb 0.002 2.343 -0.832", "Sb 2.029 -1.170 -0.832", "Sb 0.003 0.001 2.505", "Ga 2.160 -3.693 -0.015", "Ga -4.278 -0.023 -0.016", "Ga 4.279 -0.023 -0.015", "Ga -2.160 -3.693 -0.016", "Ga -2.119 3.718 -0.016", "Ga 2.120 3.718 -0.016", "Ga -2.152 -1.242 -3.491", "Ga 2.155 -1.241 -3.491", "Ga 0.003 2.489 -3.492", "Ga -2.115 -1.222 3.530", "Ga 0.004 2.447 3.530", "Ga 2.121 -1.222 3.530", "Sb 0.001 0.001 -4.442"], "at_the_reference": ["Be 0.000 0.000 0.000", "Sb 0.000 0.000 2.482", "Sb 2.028 1.171 -0.822", "Sb -0.001 -2.343 -0.823", "Sb -2.030 1.171 -0.823", "Ga 2.159 1.247 -3.467", "Ga -0.001 -2.494 -3.468", "Ga 0.000 2.446 3.503", "Ga -2.160 1.247 -3.468", "Ga -2.118 -1.224 3.503", "Ga 2.119 -1.223 3.503", "Ga 4.279 0.024 -0.018", "Ga 2.160 3.694 -0.018", "Ga -2.120 -3.719 -0.019", "Ga 2.119 -3.719 -0.018", "Ga -4.281 0.024 -0.019", "Ga -2.162 3.694 -0.019"]}, "run_times": ["r²SCAN relaxation of the perfect crystal, in the DFT code (2 atoms): 9 s on 8 vCPUs (AMD EPYC).", "r²SCAN relaxation of a fault, with single points of it and of the perfect crystal, in the DFT code, 2 runs (16 to 28 atoms): 70 to 165 s each on 16 vCPUs (AMD EPYC).", "a search of a guest's sites and forms on the learned potential PET-MAD (192 atoms): 64 s on 16 vCPUs (Intel Xeon).", "r²SCAN runs of the wide cell without a guest, in the DFT code, 2 runs (192 atoms): 98 to 234 s each on 16 vCPUs (AMD EPYC, Intel Xeon).", "r²SCAN relaxation and single point of a guest at one site, in the DFT code, 5 runs (192 atoms): 643 to 1,771 s each on 16 vCPUs (Intel Xeon).", "HSE06 single points on r²SCAN's structures, in the DFT code (192 atoms): 98 s on one H100.", "PBEsol search for the perfect crystal's volume, in the DFT code (2 atoms): 5 s on 8 vCPUs (AMD EPYC).", "PBEsol single points on r²SCAN's structures, in the DFT code, 4 runs (192 atoms): 348 to 693 s each on 16 vCPUs (AMD EPYC, Intel Xeon, Intel Xeon 6975P-C, Intel Xeon Platinum 8259CL)."]}